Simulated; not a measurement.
{"formula": "MgZr5Sb3", "space_group": "P6_3/mcm", "property": "orbital make-up of the electronic states", "method": {"name": "r²SCAN, with Löwdin's projections of the states", "program": "our DFT code", "known_error": "In our tests on 61 crystals, our DFT code and VASP agreed within 0.05 eV on a centre and 1 point on a share nine times in ten, but another choice of orbitals often changes a share by 10 to 60% of itself, and typically moves a centre by 0.1 eV, or by 0.3 for an early metal's d and 0.7 for a metal's p."}, "notes": ["Our DFT code projects the states on free atoms' orbitals, made orthogonal by Löwdin's method, and our own script averages over energy, so counts and shares are approximate.", "A shell's centre is the mean energy of the middle 80% of its filled states, over all its element's atoms, and its marks are the means around their 10% and 90% points. Its count includes its share of the bonds, so a formally empty shell has one too.", "Energies are from the Fermi level, and states are counted down to −17 eV. A shell may have gaps between its marks, so its centre is a mean and needn't be a level. Weight in a distant band can pull a mark far out, and the centre too.", "Densities of states are of both spins, and are converged to about 5%, except beside narrow peaks and in dips. Those at the Fermi level are averaged over about 0.1 eV, so beside a steep edge they take in its tail.", "The rest of the states lies in shells that aren't named, such as most elements' outer s, or in no orbital, as between the atoms. Most metals' empty p shells aren't projected on, so their neighbours' counts and shares take in part of that weight.", "These states are calculated without spin–orbit coupling, which would split Sb 5p."], "values": {"filled_shells": {"Zr 4d": {"electrons_per_atom": 3.4, "centre_eV": -1.95, "lower_mark_eV": -5.4, "upper_mark_eV": -0.4}, "Sb 5s": {"electrons_per_atom": 1.5, "centre_eV": -10.36, "lower_mark_eV": -11.1, "upper_mark_eV": -8.4}, "Sb 5p": {"electrons_per_atom": 3.6, "centre_eV": -3.81, "lower_mark_eV": -5.4, "upper_mark_eV": -2.3}}, "states_at_the_fermi_level_per_eV_per_atom": 0.49, "mean_states_per_eV_per_atom_in_ranges_from_the_fermi_level": {"−1.5 to 0 eV": 0.73, "−0.3 to 0 eV": 0.51, "0 to 0.3 eV": 0.52, "0 to 1.5 eV": 0.64}, "shares_at_the_fermi_level_percent": {"Zr 4d": 82, "Sb 5p": 7, "Sb 5s": 1, "the rest": 10}, "states_at_the_fermi_level_per_eV_per_atom_of_its_element": {"Zr 4d": 0.73, "Sb 5s": 0.008, "Sb 5p": 0.1}}, "structure": {"cell": {"a": 8.71, "c": 5.912}, "sites": [["Mg", "2b", 0, 0, 0], ["Zr", "4d", "1/3", "2/3", 0], ["Zr", "6g", 0.2836, 0, 0.25], ["Sb", "6g", 0.6227, 0, 0.25]], "relaxed_in": "r²SCAN", "starting_structure": "a guess, made by putting other elements into another crystal's structure, and relaxing or resizing it with learned potentials"}, "ground_state": {"method": "r²SCAN", "program": "our DFT code", "energy_above_hull_meV_per_atom": 63, "magnetic_order": "none"}, "notes_on_the_results": {"notes": ["Within 1.5 eV of the Fermi level the density of states, per eV and atom and averaged over about 0.1 eV, is highest (1.23) at the upper end of that range. Within 1.5 eV of the Fermi level it is lowest (0.48) at −0.05 eV."]}, "run_times": {"this_property": ["Our DFT code, r²SCAN single point with density of states (18 atoms, 150 k-points, 891-point k-mesh for the density of states): 41 s on 16 vCPUs (Intel Xeon)."]}}